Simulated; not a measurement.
{"formula": "Fr2SbF8", "space_group": "C2/m", "property": "magnetic ordering temperature, exchange couplings and magnons", "method": {"name": "r²SCAN linear response, with a classical Monte Carlo", "program": "The DFT code and UppASD 6.0.2", "known_error": "Our tests had too few crystals with such spins to give its error."}, "notes": ["These values belong to the calculated collinear order, which may well not be the real one, and another order would have others.", "The spins are turned slightly, with all the electrons free to relax, and the energy is mapped on E = −Σ J e·e over pairs of unit vectors, so a positive J favours parallel spins.", "The response is on a k-mesh of 75 points, with 122 empty bands and a smearing of 0.05 eV.", "The Curie–Weiss temperature is much rougher than an ordering temperature, and can have the wrong sign where couplings compete.", "With the same couplings, quantum spins S would have mean-field and Curie–Weiss temperatures (S + 1)/S times as large as these classical ones.", "An element's sites are numbered as they come in the structure.", "The values leave out spin–orbit coupling.", "The remaining notes are on the crystal's structure and ground state.", "Nearly all the compounds of Fr from which the hull is built are copies of like elements' compounds, so a missing competing phase is likelier than usual.", "Where the moments lie on non-metals, the gap in r²SCAN can be far narrower than a hybrid functional's.", "r²SCAN can choose the wrong magnetic order, or give one to a crystal that really has none."], "caution": "Some of these results are doubtful; see the notes after them.", "values": {"curie_temperature_K": null}, "structure": {"cell": {"a": 12.534, "b": 8.82, "c": 5.33, "beta": 112.41}, "sites": [["Fr", "4i", 0.3247, 0, 0.7117], ["Sb", "2a", 0, 0, 0], ["F", "4i", 0.0887, 0, 0.7827], ["F", "4i", 0.4403, 0, 0.3136], ["F", "8j", 0.0994, 0.1515, 0.2222]], "relaxed_in": "r²SCAN", "starting_structure": "a guess, made by putting other elements into another crystal's structure, with its cell estimated from like compounds, by learned potentials and a fit to DFT's volumes"}, "ground_state": {"method": "r²SCAN", "program": "dft", "energy_above_hull_meV_per_atom": 45, "magnetic_order": "ferromagnetic", "kind_of_order_is_decided_in_this_method": false}, "notes_on_the_results": {"notes": ["None of the figures below is given as a value, since its spins lie on molecules or small clusters, whose atoms turn together, and the model takes each atom for a spin of its own.", "In this calculation it is an insulator. Its spins are F2 0.50 μB, with what they induce around them.", "The chief couplings in meV, each with the first atom's number of such neighbours: F2–F2 +343.1 (1 at 1.98 Å), −0.8 (1 at 4.15 Å), +0.49 (2 at 5.33 Å).", "All of one atom's couplings add up to: F2 +343 meV. The model fades them out between 7 and 14 Å, and each sum is of the faded ones, though the chief couplings are given whole.", "This order isn't quite stable in the model, but cooling it in UppASD finds nothing that is lower by a thousandth of its energy.", "In a classical Monte Carlo (UppASD) it is disordered even at a twenty-fifth of the 1330 K of mean field, so no ordering temperature or magnons are given. Its couplings of over a twentieth of the strongest join the spins only into small groups. The Curie–Weiss temperature is +1330 K for these classical spins.", "The remaining notes are on the crystal's structure and ground state.", "The magnetic order is undecided, since the lowest states are too close to rank with confidence."]}, "run_times": {"this_property": ["r²SCAN single point (11 atoms, 60 k-points, spin-polarised, light settings): 48 s on 4 vCPUs (Intel Xeon).", "r²SCAN single point with exchange couplings (11 atoms, 75 k-points, spin-polarised): 2.3 min on 16 vCPUs (Intel Xeon).", "UppASD, classical Heisenberg Monte Carlo temperature scan with the model's ground state and spin waves (2 spins and 74 couplings per cell, supercells of some thousands of spins): 12 s on 16 vCPUs (AMD EPYC).", "Together these used 43 vCPU-minutes."]}}